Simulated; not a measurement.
{"series": "The 180° wall on (21-30), an IDB* with a kink every 2½ cells, whose step moves those kinks, in AlN, with Mg in place of Al, with a charge of −1, at (0.333, 0.667, 0) of the non-polar parent's cell", "what_changes": "the cell's width", "about": "These values are gathered from the members' own records, and the series may have further members that aren't given here. A pair of members is compared in the methods that have both. The methods disagree on it if two put it in opposite orders, each by more than any stated margin, and it's otherwise too close to tell if one is within that margin. Signs are counted likewise. A percentage is null where the mean size is within the margin. Agreement between methods doesn't show that they're right.", "quantities": [{"quantity": "the defect's binding energy to the wall, in eV", "methods_and_checks": ["Plane-wave PAW DFT at 0 K in the DFT code. The structures are r²SCAN+rVV10's, and the other methods are single points on those, scaled to their own lattices. No measured binding energy was found. In cells of 1.5 to 2.25 times the area, those of 54 cases in wurtzites changed on average by 7% of their mean size (one more took another form), three in PbTiO₃ by 27% and nine in HfO₂ by 23%."], "members": [{"member": "one defect to 82 Å²", "r²SCAN+rVV10": 0.069, "r²SCAN": 0.064, "PBEsol": 0.073, "LDA": 0.077, "HSE06": 0.069}, {"member": "one defect to 123 Å²", "r²SCAN+rVV10": 0.07, "r²SCAN": 0.064, "PBEsol": 0.075, "LDA": 0.079, "HSE06": 0.07}], "agreement": {"margin": 0.02, "all methods": {"on_each_member's_sign": {"agree": 2, "disagree": 0}, "on_each_pair's_order": {"agree": 0, "disagree": 0, "too_close_to_tell": 1}}, "r²SCAN against r²SCAN+rVV10": {"on_each_member's_sign": {"agree": 2, "disagree": 0}, "on_each_pair's_order": {"agree": 0, "disagree": 0, "too_close_to_tell": 1}, "mean_difference": -0.0055, "mean_absolute_difference_as_percent_of_the_mean_size": 7.9, "mean_absolute_difference_in_changes_between_members_as_percent_of_their_mean_size": null}, "PBEsol against r²SCAN+rVV10": {"on_each_member's_sign": {"agree": 2, "disagree": 0}, "on_each_pair's_order": {"agree": 0, "disagree": 0, "too_close_to_tell": 1}, "mean_difference": 0.0045, "mean_absolute_difference_as_percent_of_the_mean_size": 6.5, "mean_absolute_difference_in_changes_between_members_as_percent_of_their_mean_size": null}, "LDA against r²SCAN+rVV10": {"on_each_member's_sign": {"agree": 2, "disagree": 0}, "on_each_pair's_order": {"agree": 0, "disagree": 0, "too_close_to_tell": 1}, "mean_difference": 0.0085, "mean_absolute_difference_as_percent_of_the_mean_size": 12.2, "mean_absolute_difference_in_changes_between_members_as_percent_of_their_mean_size": null}, "HSE06 against r²SCAN+rVV10": {"on_each_member's_sign": {"agree": 2, "disagree": 0}, "on_each_pair's_order": {"agree": 0, "disagree": 0, "too_close_to_tell": 1}, "mean_difference": 0.0, "mean_absolute_difference_as_percent_of_the_mean_size": 0.0, "mean_absolute_difference_in_changes_between_members_as_percent_of_their_mean_size": null}}}, {"quantity": "the barrier of the step through the defect, as the mean of its two directions, less the clean wall's, in eV", "methods_and_checks": ["Plane-wave PAW DFT at 0 K in the DFT code. The structures are r²SCAN+rVV10's, and the other methods are single points on those, scaled to their own lattices. These barriers are for a periodic cell, and none has been checked against a measurement. In AlN eight defects' effects on one changed by 100% of their mean size, on average, in a cell of twice the area."], "members": [{"member": "one defect to 82 Å²", "r²SCAN+rVV10": -0.117, "r²SCAN": -0.111, "PBEsol": -0.103, "LDA": -0.113, "HSE06": -0.107}, {"member": "one defect to 123 Å²", "r²SCAN+rVV10": -0.299, "r²SCAN": -0.296, "PBEsol": -0.272, "LDA": -0.286, "HSE06": -0.293}], "agreement": {"margin": 0.02, "all methods": {"on_each_member's_sign": {"agree": 2, "disagree": 0}, "on_each_pair's_order": {"agree": 1, "disagree": 0}}, "r²SCAN against r²SCAN+rVV10": {"on_each_member's_sign": {"agree": 2, "disagree": 0}, "on_each_pair's_order": {"agree": 1, "disagree": 0}, "mean_difference": 0.0045, "mean_absolute_difference_as_percent_of_the_mean_size": 2.2, "mean_absolute_difference_in_changes_between_members_as_percent_of_their_mean_size": 1.6}, "PBEsol against r²SCAN+rVV10": {"on_each_member's_sign": {"agree": 2, "disagree": 0}, "on_each_pair's_order": {"agree": 1, "disagree": 0}, "mean_difference": 0.0205, "mean_absolute_difference_as_percent_of_the_mean_size": 9.9, "mean_absolute_difference_in_changes_between_members_as_percent_of_their_mean_size": 7.1}, "LDA against r²SCAN+rVV10": {"on_each_member's_sign": {"agree": 2, "disagree": 0}, "on_each_pair's_order": {"agree": 1, "disagree": 0}, "mean_difference": 0.0085, "mean_absolute_difference_as_percent_of_the_mean_size": 4.1, "mean_absolute_difference_in_changes_between_members_as_percent_of_their_mean_size": 4.9}, "HSE06 against r²SCAN+rVV10": {"on_each_member's_sign": {"agree": 2, "disagree": 0}, "on_each_pair's_order": {"agree": 1, "disagree": 0}, "mean_difference": 0.008, "mean_absolute_difference_as_percent_of_the_mean_size": 3.8, "mean_absolute_difference_in_changes_between_members_as_percent_of_their_mean_size": 2.2}}}, {"quantity": "the highest climb to pass the defect, in the harder direction, less the clean wall's barrier, in eV", "methods_and_checks": ["Plane-wave PAW DFT at 0 K in the DFT code. The structures are r²SCAN+rVV10's, and the other methods are single points on those, scaled to their own lattices. These barriers are for a periodic cell, and none has been checked against a measurement. In AlN eight defects' effects on one changed by 100% of their mean size, on average, in a cell of twice the area."], "members": [{"member": "one defect to 82 Å²", "r²SCAN+rVV10": 0.156, "r²SCAN": 0.152, "PBEsol": 0.158, "LDA": 0.162, "HSE06": 0.158}, {"member": "one defect to 123 Å²", "r²SCAN+rVV10": 0.105, "r²SCAN": 0.097, "PBEsol": 0.113, "LDA": 0.115, "HSE06": 0.106}], "agreement": {"margin": 0.02, "all methods": {"on_each_member's_sign": {"agree": 2, "disagree": 0}, "on_each_pair's_order": {"agree": 1, "disagree": 0}}, "r²SCAN against r²SCAN+rVV10": {"on_each_member's_sign": {"agree": 2, "disagree": 0}, "on_each_pair's_order": {"agree": 1, "disagree": 0}, "mean_difference": -0.006, "mean_absolute_difference_as_percent_of_the_mean_size": 4.6, "mean_absolute_difference_in_changes_between_members_as_percent_of_their_mean_size": 7.8}, "PBEsol against r²SCAN+rVV10": {"on_each_member's_sign": {"agree": 2, "disagree": 0}, "on_each_pair's_order": {"agree": 1, "disagree": 0}, "mean_difference": 0.005, "mean_absolute_difference_as_percent_of_the_mean_size": 3.8, "mean_absolute_difference_in_changes_between_members_as_percent_of_their_mean_size": 11.8}, "LDA against r²SCAN+rVV10": {"on_each_member's_sign": {"agree": 2, "disagree": 0}, "on_each_pair's_order": {"agree": 1, "disagree": 0}, "mean_difference": 0.008, "mean_absolute_difference_as_percent_of_the_mean_size": 6.1, "mean_absolute_difference_in_changes_between_members_as_percent_of_their_mean_size": 7.8}, "HSE06 against r²SCAN+rVV10": {"on_each_member's_sign": {"agree": 2, "disagree": 0}, "on_each_pair's_order": {"agree": 1, "disagree": 0}, "mean_difference": 0.0015, "mean_absolute_difference_as_percent_of_the_mean_size": 1.1, "mean_absolute_difference_in_changes_between_members_as_percent_of_their_mean_size": 2.0}}}]}